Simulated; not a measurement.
{"formula": "SrCu5In", "space_group": "I-4m2", "property": "orbital make-up of the electronic states", "method": {"name": "r²SCAN, with Löwdin's projections of the states", "program": "our DFT code", "known_error": "In our tests on 61 crystals, our DFT code and VASP agreed within 0.05 eV on a centre and 1 point on a share nine times in ten, but another choice of orbitals often changes a share by 10 to 60% of itself, and typically moves a centre by 0.1 eV, or by 0.3 for an early metal's d and 0.7 for a metal's p."}, "notes": ["Our DFT code projects the states on free atoms' orbitals, made orthogonal by Löwdin's method, and our own script averages over energy, so counts and shares are approximate.", "A shell's centre is the mean energy of the middle 80% of its filled states, over all its element's atoms, and its marks are the means around their 10% and 90% points. Its count includes its share of the bonds, so a formally empty shell has one too.", "Energies are from the Fermi level, and states are counted down to −12 eV, or −17 for In 5s and In 5p. A shell may have gaps between its marks, so its centre is a mean and needn't be a level. Weight in a distant band can pull a mark far out, and the centre too.", "Densities of states are of both spins, and are converged to about 5%, except beside narrow peaks and in dips. Those at the Fermi level are averaged over about 0.1 eV, so beside a steep edge they take in its tail.", "The rest of the states lies in shells that aren't named, such as most elements' outer s, or in no orbital, as between the atoms. Most metals' empty p shells aren't projected on, so their neighbours' counts and shares take in part of that weight.", "The empty d shell of Sr is projected on for the shares, and not for the counts.", "The d shell of Sr is wide enough to take in part of the neighbours' states, so its weight at the Fermi level can be too high.", "These states are calculated without spin–orbit coupling, which would split In 5p."], "structure": {"cell": {"a": 6.629, "c": 5.213}, "sites": [["Sr", "2a", 0, 0, 0], ["Cu", "2c", 0, 0.5, 0.25], ["Cu", "8g", 0.3153, 0.3153, 0], ["In", "2d", 0, 0.5, 0.75]], "relaxed_in": "r²SCAN", "starting_structure": "a guess, made by putting other elements into another crystal's structure, and relaxing or resizing it with learned potentials"}, "values": {"filled_shells": {"Cu 3d": {"electrons_per_atom": 9.8, "centre_eV": -2.94, "lower_mark_eV": -3.9, "upper_mark_eV": -2.1}, "In 5s": {"electrons_per_atom": 1.4, "centre_eV": -6.3, "lower_mark_eV": -8.2, "upper_mark_eV": -1.4}, "In 5p": {"electrons_per_atom": 2.9, "centre_eV": -3.25, "lower_mark_eV": -5.6, "upper_mark_eV": -0.6}}, "states_at_the_fermi_level_per_eV_per_atom": 0.33, "mean_states_per_eV_per_atom_in_ranges_from_the_fermi_level": {"−1.5 to 0 eV": 0.36, "−0.3 to 0 eV": 0.41, "0 to 0.3 eV": 0.34, "0 to 1.5 eV": 0.34}, "shares_at_the_fermi_level_percent": {"Sr 4d": 26, "In 5p": 18, "Cu 3d": 18, "In 5s": 3, "the rest": 35}, "states_at_the_fermi_level_per_eV_per_atom_of_its_element": {"Sr 4d": 0.59, "Cu 3d": 0.081, "In 5s": 0.073, "In 5p": 0.42}}, "ground_state": {"method": "r²SCAN", "program": "our DFT code", "energy_above_hull_meV_per_atom": 137, "magnetic_order": "none"}, "notes_on_the_results": {"notes": ["Within 1.5 eV of the Fermi level the density of states, per eV and atom and averaged over about 0.1 eV, is highest (0.50) at −0.25 eV. It stays above half of that from −0.78 to +1.43 eV. Within 1.5 eV of the Fermi level it is lowest (0.23) at the upper end of that range."]}, "run_times": {"this_property": ["Our DFT code, r²SCAN single point with density of states, 2 runs (7 atoms, 9×9×9 k-mesh, 16×16×16 k-mesh for the density of states): 15 to 48 s each on 16 vCPUs.", "Of these, the runs added for the analysis of the shells (methods run: r²SCAN) used 4.0 vCPU-minutes.", "Of these, the runs added for the analysis of the Fermi level (methods run: r²SCAN) used 13 vCPU-minutes.", "A calculation may also rest on runs that weren't added for it."]}}